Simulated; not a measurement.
{"property": "nucleation of a metal on a surface: a small cluster, flat against heaped", "metal": "Ti", "atoms": 6, "substrate": "monolayer MoSe₂", "series": ["Ti clusters on monolayer MoSe₂, by the number of atoms", "Clusters of 6 atoms on monolayer MoSe₂, by the metal", "Clusters of 6 Ti atoms, by the substrate"], "slab": "It's one free-standing layer. Its cell has 48 atoms.", "method": "Plane-wave PAW DFT, with a dipole correction, a 2×2 k-mesh and 0.03 eV of Gaussian smearing, from which the energies are extrapolated to none. r²SCAN+rVV10 (cutoff 450 eV) chose the structures. PBEsol (420 eV) and rev-vdW-DF2 (420 eV) relaxed those again wherever they give a value, with no wider search. Each of these has its own lattice constant. HSE06+D3(BJ) (420 eV) gives single points on r²SCAN+rVV10's structures. In the DFT code each final energy had a search for lower electronic states with collinear spins, which doesn't try every magnetic order. There is no spin–orbit, zero-point or thermal term, and no vibrations were calculated. The free atom is in each method's lowest state, which needn't be the real atom's.", "search": "The learned potentials PET-MAD-S v1.6.0 and PET-OMat-S v1.0.0 (with D3) and a third one relaxed 530 random, grown and altered starts, and any that split or came within 4.3 Å of its periodic image was dropped. r²SCAN+rVV10 at 450 eV on a 1×1 k-mesh shifted off Γ began to relax 25 of their low structures, and went on with 8, of which 4 had the full settings. A potential also chose some of the relaxations' steps, but every structure here ends on DFT's own forces (at most 0.06 eV/Å, or 0.08 in the other relaxed methods).", "definitions": "A cluster is heaped if an atom sits on top of others, or stands over 1.2 Å above one and clearly further from the slab, so an upright one counts. Any other is called flat, and can be tilted, puckered or even three-dimensional. Either may be a saddle. One under which a bond of the slab has parted counts apart, as reacted. Reactions, alloying and defects weren't searched for. But for their difference, the energies are of the lower of flat and heaped, and a positive binding is a gain.", "known_errors": "This method missed our own marks against measurements. In r²SCAN+rVV10, dimers' binding on metals had a median error of 47% (0.09 eV; always guessing the measured median gives 34%), too strong in 6 of 14, with the right sign in 10 of 11 changes over 0.1 eV. Lone atoms' binding, nearly all on metals, had a median error of 26% (0.53 eV; always guessing the measured median gives 15%), too strong in 21 of 26, with the right sign in 48 of 62 changes over 0.1 eV. Whether the flat cluster of six is the lower gave the observed wetting in 50 of 59 pairs, and wrongly said 'wets' in 9 and 'does not wet' in 0, while guessing that metals alone are wetted gets 50. No nitride, silica or passivated face was among these. A search of twice the effort from another seed, on 25 random pairs of this sort, ended over 0.1 eV lower for 8 of 129 structures and as much higher for 1 (by at most 1.2 eV, or 11% of that one's binding against free atoms). It found 6 forms that the first hadn't, and missed 3. With a denser mesh (and a metal one layer thicker) or a wider sheet, the binding per atom of 12 clusters of four against free atoms moved by at most 0.09 eV (2%). Heaped less flat moved by at most 0.11 eV (10% of its mean size), but for one case whose new search missed the lowest heap, by 2.0 eV.", "doubts": ["Some of these results are doubtful; see the notes after them."], "energies_eV": {"heaped less flat, for the whole cluster (positive if flat is lower)": {"r²SCAN+rVV10": -0.81, "PBEsol": -1.02, "rev-vdW-DF2": -1.27, "HSE06+D3(BJ)": -0.36}, "binding per atom, against lone adatoms": {"r²SCAN+rVV10": 1.2, "HSE06+D3(BJ)": 0.95}, "binding of the last atom, against a lone adatom": {"r²SCAN+rVV10": 1.58}, "energy per atom over the bulk metal": {"r²SCAN+rVV10": 1.71, "PBEsol": 1.71, "rev-vdW-DF2": 1.67}, "binding per atom, against free atoms": {"r²SCAN+rVV10": 3.16, "PBEsol": 4.11, "rev-vdW-DF2": 3.71, "HSE06+D3(BJ)": 2.98}, "binding against two clusters, of 4 and 2 atoms": {"r²SCAN+rVV10": 2.28, "PBEsol": 2.73, "rev-vdW-DF2": 2.59, "HSE06+D3(BJ)": 1.85}, "binding against two clusters, of 3 and 3 atoms": {"r²SCAN+rVV10": 1.09, "PBEsol": 0.71, "rev-vdW-DF2": 0.95}}, "agreement_on_the_sign": {"heaped less flat, for the whole cluster (positive if flat is lower)": "all 4 methods agree", "binding per atom, against lone adatoms": "all 4 methods agree"}, "reacted_over_the_lowest_intact_in_r²SCAN+rVV10_eV": -3.23, "structures_in_r²SCAN+rVV10": {"surface_cell_ang": [[13.22, 0.0], [6.61, 11.44]], "flat": {"shape": "planar", "raised_atoms": 0, "distances_between_neighbours_ang": [2.99, 2.99, 3.0, 3.0, 3.0, 3.01, 3.01, 3.02, 3.02], "each_atom's_nearest_in_the_slab_ang": ["Se 2.38, Se 2.48, Se 2.49", "Se 2.38, Se 2.49, Se 2.49", "Se 2.38, Se 2.49, Se 2.49", "Se 2.41, Se 2.41, Se 2.68", "Se 2.41, Se 2.41, Se 2.67", "Se 2.41, Se 2.41, Se 2.67"], "heights_over_the_clean_slab's_highest_atom_but_H_ang": [1.54, 1.54, 1.54, 1.59, 1.59, 1.59], "largest_move_of_a_slab_atom_but_H_ang": 0.2, "bader_charge_e": 5.02, "atoms'_Hirshfeld_moments_muB": [0.0, 0.0, -0.1, 1.6, 1.6, 1.6], "moment_of_the_cell_muB": 6.0, "highest_filled_and_lowest_empty_level_on_the_mesh_from_the_vacuum_eV": [-3.6, -3.29], "binding_within_the_cluster_lifted_off_and_frozen_eV": 8.57, "binding_of_that_frozen_cluster_to_the_slab_eV": 9.6, "distance_to_its_periodic_image_ang": 7.2, "atoms_from_its_middle_ang": ["Ti 1.49 -0.87 -0.03", "Ti -0.01 1.73 -0.03", "Ti -1.49 -0.86 -0.02", "Ti 0.00 -3.47 0.03", "Ti -3.01 1.74 0.03", "Ti 3.02 1.74 0.02"], "nearest_slab_atoms_ang": ["Se 0.00 0.00 -1.67", "Se 1.59 3.01 -1.44", "Se 3.40 -0.13 -1.44", "Se -3.40 -0.13 -1.45", "Se -1.59 3.01 -1.45", "Se -1.81 -2.88 -1.45", "Se 1.81 -2.88 -1.45", "Se 4.92 2.84 -1.48", "Se -4.92 2.84 -1.48", "Se 0.00 -5.68 -1.48", "Mo 3.27 1.89 -3.19", "Mo -3.27 1.89 -3.20", "Mo 0.00 -3.78 -3.20", "Mo 0.00 1.87 -3.34", "Mo 1.61 -0.93 -3.34", "Mo -1.62 -0.93 -3.34"]}, "heaped": {"shape": "three-dimensional", "raised_atoms": 2, "distances_between_neighbours_ang": [2.52, 2.64, 2.68, 2.68, 2.72, 2.72, 2.88, 3.06, 3.06, 3.08, 3.08], "each_atom's_nearest_in_the_slab_ang": ["Se 2.43, Se 2.54, Se 2.70", "Se 3.70", "Se 2.43, Se 2.54, Se 2.70", "Se 4.08", "Se 2.44, Se 2.44, Se 2.61", "Se 2.46, Se 2.61, Se 2.61"], "heights_over_the_clean_slab's_highest_atom_but_H_ang": [1.72, 3.69, 1.72, 3.69, 1.58, 1.68], "largest_move_of_a_slab_atom_but_H_ang": 0.22, "bader_charge_e": 2.96, "atoms'_Hirshfeld_moments_muB": [-0.6, -0.4, -0.6, -0.8, 1.6, 1.6], "moment_of_the_cell_muB": 2.0, "highest_filled_and_lowest_empty_level_on_the_mesh_from_the_vacuum_eV": [-3.51, -3.23], "binding_within_the_cluster_lifted_off_and_frozen_eV": 12.39, "binding_of_that_frozen_cluster_to_the_slab_eV": 6.59, "distance_to_its_periodic_image_ang": 8.9, "atoms_from_its_middle_ang": ["Ti -0.70 1.26 -0.63", "Ti -1.02 -0.59 1.34", "Ti 0.74 -1.24 -0.63", "Ti 0.98 0.57 1.34", "Ti 2.35 1.36 -0.77", "Ti -2.34 -1.35 -0.67"], "nearest_slab_atoms_ang": ["Se -0.79 -0.46 -2.35", "Se 2.62 -0.59 -2.21", "Se 0.79 2.56 -2.21", "Se -4.13 -0.43 -2.33", "Se -2.44 -3.36 -2.33", "Se 4.17 2.41 -2.31", "Se 0.87 -3.34 -2.31", "Se -2.45 2.43 -2.31", "Mo 2.49 1.43 -3.99", "Mo -2.49 -1.44 -4.03"]}, "reacted": {"shape": "three-dimensional", "distances_between_neighbours_ang": [2.47, 2.48, 2.54, 2.6, 2.73, 2.8, 2.83, 2.83, 2.85, 3.03, 3.11], "each_atom's_nearest_in_the_slab_ang": ["Se 2.73", "Se 2.46, Se 2.56, Se 2.62", "Se 2.50, Se 2.87", "Se 2.45, Se 2.51, Se 2.54", "Mo 2.62, Se 2.67, Se 2.76, Se 2.77, Mo 2.99", "Se 2.44, Se 2.53, Se 2.75"], "heights_over_the_clean_slab's_highest_atom_but_H_ang": [3.46, 1.54, 1.84, 1.45, 0.38, 1.56], "slab_bonds_parted": {"Mo–Se": 3}, "largest_move_of_a_slab_atom_but_H_ang": 3.12, "bader_charge_e": 4.25, "atoms'_Hirshfeld_moments_muB": [1.8, 0.5, 1.2, 0.4, 0.9, 0.5], "moment_of_the_cell_muB": 6.0, "highest_filled_and_lowest_empty_level_on_the_mesh_from_the_vacuum_eV": [-3.76, -3.45], "distance_to_its_periodic_image_ang": 8.3, "atoms_from_its_middle_ang": ["Ti 0.33 0.40 1.75", "Ti 1.89 0.45 -0.16", "Ti 0.37 2.69 0.14", "Ti -1.22 0.36 -0.26", "Ti -1.78 -1.94 -1.33", "Ti 0.40 -1.96 -0.14"], "nearest_slab_atoms_ang": ["Se 2.17 -1.53 -1.76", "Se 0.35 1.25 -1.91", "Se -2.97 1.33 -1.77", "Se -1.56 -1.53 1.40", "Se 3.77 1.37 -1.74", "Mo -2.95 -2.53 -3.60", "Se -2.90 -4.33 -1.76", "Se 0.35 -4.25 -1.65", "Se -4.47 -1.50 -1.82", "Se -1.26 4.17 -1.71", "Se 2.05 4.18 -1.71", "Mo 0.34 -2.40 -3.39", "Mo -1.37 0.29 -3.45", "Mo 2.14 0.39 -3.47"]}}, "states_in_HSE06+D3(BJ)": {"flat": {"moment_of_the_cell_muB": 6.0, "highest_filled_and_lowest_empty_level_on_the_mesh_from_the_vacuum_eV": [-3.43, -3.01]}, "heaped": {"moment_of_the_cell_muB": 2.0, "highest_filled_and_lowest_empty_level_on_the_mesh_from_the_vacuum_eV": [-3.54, -3.02]}, "clean slab": {"band_edges_from_the_vacuum_on_a_3x3_mesh_through_Gamma_eV": [-5.72, -3.81]}, "D3's_part_of_heaped_less_flat_which_can_jump_with_coordination_eV": 0.65}, "lone_adatom": {"binding_against_the_free_atom_eV": {"r²SCAN+rVV10": 1.97, "HSE06+D3(BJ)": 2.03}, "in_r²SCAN+rVV10": {"each_atom's_nearest_in_the_slab_ang": ["Se 2.49, Se 2.49, Se 2.54"], "heights_over_the_clean_slab's_highest_atom_but_H_ang": [1.58], "largest_move_of_a_slab_atom_but_H_ang": 0.13, "bader_charge_e": 1.0, "atoms'_Hirshfeld_moments_muB": [2.3], "moment_of_the_cell_muB": 4.0, "highest_filled_and_lowest_empty_level_on_the_mesh_from_the_vacuum_eV": [-3.73, -3.44]}}, "free_atom's_unpaired_electrons": {"r²SCAN+rVV10": 4.0, "PBEsol": 4.0, "rev-vdW-DF2": 3.5, "HSE06+D3(BJ)": 2.0}, "bulk_metal_cohesive_energy_eV": {"r²SCAN+rVV10": 4.87, "PBEsol": 5.82, "rev-vdW-DF2": 5.38}, "clean_slab_in_r²SCAN+rVV10": {"band_edges_from_the_vacuum_on_a_3x3_mesh_through_Gamma_eV": [-5.58, -4.01]}, "other_runs": "Those of the lone adatom, the clean slab and the other references are in this pair's record of two atoms, and each smaller cluster's in its own.", "notes_on_the_results": {"doubts": ["With 3, 4, 5 and 6 Ti a reacted structure lies lower in r²SCAN+rVV10, so the intact ones that the energies use are only metastable.", "The program questioned the state or energy of the flat cluster in HSE06+D3(BJ) (unfinished_search) and the heaped cluster in HSE06+D3(BJ) (unconfirmed_state)."]}, "run_times": ["relaxations with a learned potential, and not DFT, 5 runs (54 atoms): 1 to 21 s each on one shared H100.", "search for a cluster's structures on the learned potential PET-MAD-S v1.6.0 (54 atoms): 522 s on 8 vCPUs (AMD EPYC).", "search for a cluster's structures on the learned potential PET-OMat-S v1.0.0 (54 atoms): 319 s on 8 vCPUs (AMD EPYC).", "r²SCAN+rVV10 points of a first look at a cluster, in the DFT code, 13 runs (54 atoms): 170 to 597 s each on 8 vCPUs (AMD EPYC, Intel Xeon).", "r²SCAN+rVV10 points of a first look at a cluster (first steps chosen on PET-MAD-S v1.6.0, corrected to them), in the DFT code, 5 runs (54 atoms): 215 to 420 s each on 8 vCPUs (AMD EPYC, AMD EPYC 9755).", "r²SCAN+rVV10 points of a first look at a cluster (first steps chosen on PET-OMat-S v1.0.0, corrected to them), in the DFT code, 7 runs (54 atoms): 190 to 647 s each on 8 vCPUs (AMD EPYC, AMD EPYC 9755, Intel Xeon).", "r²SCAN+rVV10 points that relax a cluster (first steps chosen on PET-OMat-S v1.0.0, corrected to them), in the DFT code, 3 runs (54 atoms): 266 to 418 s each on 8 vCPUs (Intel Xeon).", "r²SCAN+rVV10 points that relax a cluster, in the DFT code, 4 runs (54 atoms): 529 to 1,854 s each on 8 vCPUs (Intel Xeon).", "r²SCAN+rVV10 points that relax a cluster (first steps chosen on PET-MAD-S v1.6.0, corrected to them), in the DFT code (54 atoms): 321 s on 8 vCPUs (Intel Xeon).", "r²SCAN+rVV10 points that relax a cluster, with the search for lower states (first steps chosen on PET-OMat-S v1.0.0, corrected to them), in the DFT code, 2 runs (54 atoms): 1,429 to 1,456 s each on 16 vCPUs (AMD EPYC).", "r²SCAN+rVV10 points that relax a cluster, with the search for lower states, in the DFT code (54 atoms): 6,413 s on 16 vCPUs (Intel Xeon).", "r²SCAN+rVV10 points that relax a cluster, with the search for lower states (first steps chosen on PET-MAD-S v1.6.0, corrected to them), in the DFT code (54 atoms): 1,583 s on 16 vCPUs (AMD EPYC).", "PBEsol points that relax a cluster, with the search for lower states (first steps chosen on PET-OMat-S v1.0.0, corrected to them), in the DFT code (54 atoms): 238 s on 16 vCPUs (AMD EPYC).", "rev-vdW-DF2 points that relax a cluster, with the search for lower states (first steps chosen on PET-OMat-S v1.0.0, corrected to them), in the DFT code (54 atoms): 585 s on 16 vCPUs (Intel Xeon).", "HSE06+D3(BJ) single point of a cluster on its slab, with the search for lower states, in the DFT code, 2 runs (54 atoms): 239 to 456 s each on one H100.", "r²SCAN+rVV10 single points of a cluster lifted off its slab, with the search for lower states, in the DFT code, 2 runs (6 atoms): 855 to 2,092 s each on 8 vCPUs (AMD EPYC 9755).", "PBEsol points that relax a cluster, with the search for lower states (first steps chosen on PET-MAD-S v1.6.0, corrected to them), in the DFT code (54 atoms): 361 s on 16 vCPUs (Intel Xeon).", "rev-vdW-DF2 points that relax a cluster, with the search for lower states (first steps chosen on PET-MAD-S v1.6.0, corrected to them), in the DFT code (54 atoms): 348 s on 16 vCPUs (AMD EPYC)."]}